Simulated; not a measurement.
{"formula": "AgIr4S8", "space_group": "C2/m", "property": "orbital make-up of the electronic states", "method": {"name": "r²SCAN, with Löwdin's projections of the states", "program": "our DFT code", "known_error": "In our tests on 61 crystals, our DFT code and VASP agreed within 0.05 eV on a centre and 1 point on a share nine times in ten, but another choice of orbitals often changes a share by 10 to 60% of itself, and typically moves a centre by 0.1 eV, or by 0.3 for an early metal's d and 0.7 for a metal's p."}, "notes": ["Our DFT code projects the states on free atoms' orbitals, made orthogonal by Löwdin's method, and our own script averages over energy, so counts and shares are approximate.", "A shell's centre is the mean energy of the middle 80% of its filled states, over all its element's atoms, and its marks are the means around their 10% and 90% points. Its count includes its share of the bonds, so a formally empty shell has one too.", "Energies are from the Fermi level, and states are counted down to −12 eV, or −17 for S 3p. A shell may have gaps between its marks, so its centre is a mean and needn't be a level. Weight in a distant band can pull a mark far out, and the centre too.", "Densities of states are of both spins, and are converged to about 5%, except beside narrow peaks and in dips. Those at the Fermi level are averaged over about 0.1 eV, so beside a steep edge they take in its tail.", "The rest of the states lies in shells that aren't named, such as most elements' outer s, or in no orbital, as between the atoms. Most metals' empty p shells aren't projected on, so their neighbours' counts and shares take in part of that weight.", "These states are calculated without spin–orbit coupling, which would split Ir 5d."], "structure": {"cell": {"a": 15.057, "b": 3.568, "c": 10.179, "beta": 123.33}, "sites": [["Ag", "2a", 0, 0, 0], ["Ir", "4i", 0.1321, 0, 0.4539], ["Ir", "4i", 0.3476, 0, 0.1751], ["S", "4i", 0.0355, 0, 0.7888], ["S", "4i", 0.274, 0, 0.9004], ["S", "4i", 0.3178, 0, 0.6474], ["S", "4i", 0.4072, 0, 0.437]], "relaxed_in": "r²SCAN", "starting_structure": "a guess, made by putting other elements into another crystal's structure, and relaxing or resizing it with learned potentials"}, "values": {"filled_shells": {"Ag 4d": {"electrons_per_atom": 9.8, "centre_eV": -3.45, "lower_mark_eV": -4.7, "upper_mark_eV": -2.6}, "Ir 5d": {"electrons_per_atom": 7.5, "centre_eV": -3.19, "lower_mark_eV": -6.3, "upper_mark_eV": -1.0}, "S 3p": {"electrons_per_atom": 4.4, "centre_eV": -4.36, "lower_mark_eV": -7.1, "upper_mark_eV": -1.1}}, "states_at_the_fermi_level_per_eV_per_atom": 0.32, "mean_states_per_eV_per_atom_in_ranges_from_the_fermi_level": {"−1.5 to 0 eV": 0.64, "−0.3 to 0 eV": 0.36, "0 to 0.3 eV": 0.24, "0 to 1.5 eV": 0.081}, "shares_at_the_fermi_level_percent": {"S 3p": 58, "Ir 5d": 36, "the rest": 6}, "states_at_the_fermi_level_per_eV_per_atom_of_its_element": {"Ag 4d": 0.009, "Ir 5d": 0.38, "S 3p": 0.31}}, "ground_state": {"method": "r²SCAN", "program": "our DFT code", "energy_above_hull_meV_per_atom": 0, "magnetic_order": "none"}, "notes_on_the_results": {"notes": ["Within 1.5 eV of the Fermi level the density of states, per eV and atom and averaged over about 0.1 eV, is highest (1.04) at the lower end of that range. Unaveraged, it is under 0.002, as in a gap or a very light band, from about +0.38 to +1.13 eV.", "The remaining notes are on the crystal's structure and ground state.", "The ground state's Fermi level lies about 0.4 eV below a gap of about 0.8 eV, with 1 hole between them for every 13 atoms."]}, "run_times": {"this_property": ["Our DFT code, r²SCAN single point with density of states (13 atoms, 11×11×11 k-mesh, 20×20×20 k-mesh for the density of states): 2.9 min on 16 vCPUs (AMD EPYC)."]}}